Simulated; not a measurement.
{"series": "Ru clusters on monolayer MoTe₂", "what_changes": "the number of atoms", "about": "These values are gathered from the members' own records, and the series may have further members that aren't given here. A pair of members is compared in the methods that have both. The methods disagree on it if two put it in opposite orders, each by more than any stated margin, and it's otherwise too close to tell if one is within that margin. Signs are counted likewise. A percentage is null where the mean size is within the margin. Agreement between methods doesn't show that they're right.", "quantities": [{"quantity": "heaped less flat, for the whole cluster (positive if flat is lower), in eV", "methods_and_checks": ["Slab DFT in our DFT code, on the lowest flat and heaped clusters that a search with learned potentials and DFT found. Each semilocal method relaxed those, and any hybrid's or VASP's values are single points. A positive binding is a gain. One that breaks or much stretches a bond of the slab counts as reacted, and is used only where no other was found, or where most clusters react. A cluster is heaped if an atom sits on top of others, or stands over 1.2 Å above one and clearly further from the slab, so an upright one counts. Any other is called flat, and can be tilted, puckered or even three-dimensional. Either may be a saddle. This method missed our own marks against measurements. In r²SCAN+rVV10, dimers' binding on metals had a median error of 47% (0.09 eV; always guessing the measured median gives 34%), too strong in 6 of 14, with the right sign in 10 of 11 changes over 0.1 eV. Lone atoms' binding, nearly all on metals, had a median error of 26% (0.53 eV; always guessing the measured median gives 15%), too strong in 21 of 26, with the right sign in 48 of 62 changes over 0.1 eV. Whether the flat cluster of six is the lower gave the observed wetting in 50 of 59 pairs, and wrongly said 'wets' in 9 and 'does not wet' in 0, while guessing that metals alone are wetted gets 50. No nitride, silica or passivated face was among these. The search can miss a form's lowest cluster, and the slab, its mesh or a sheet's cell can be too small. A search of twice the effort from another seed, on 25 random pairs whose surface mostly stays intact, ended over 0.1 eV lower for 8 of 129 structures and as much higher for 1 (by at most 1.2 eV, or 11% of that one's binding against free atoms). It found 6 forms that the first hadn't, and missed 3. With a denser mesh (and a metal one layer thicker) or a wider sheet, the binding per atom of 12 clusters of four against free atoms moved by at most 0.09 eV (2%). Heaped less flat moved by at most 0.11 eV (10% of its mean size), but for one case whose new search missed the lowest heap, by 2.0 eV."], "members": [{"member": "2 atoms", "note": "Its flat form's atoms differ in height by 0.8 Å, so that form isn't a level layer. A reacted structure lies 4.5 eV lower in r²SCAN+rVV10. Its own record lists doubts.", "r²SCAN+rVV10": 0.56, "HSE06+D3(BJ)": 0.68}, {"member": "3 atoms", "note": "Its flat form's atoms differ in height by 0.9 Å, so that form isn't a level layer. A reacted structure lies 6.3 eV lower in r²SCAN+rVV10. Its own record lists doubts.", "r²SCAN+rVV10": -0.02, "PBEsol": -0.06, "rev-vdW-DF2": -0.04}, {"member": "4 atoms", "note": "Its flat form's atoms differ in height by 1.0 Å, so that form isn't a level layer. A reacted structure lies 7.2 eV lower in r²SCAN+rVV10. Its own record lists doubts.", "r²SCAN+rVV10": -0.25, "PBEsol": -0.49, "rev-vdW-DF2": -0.49, "HSE06+D3(BJ)": 0.5}, {"member": "5 atoms", "note": "Its flat form's atoms differ in height by 1.2 Å, so that form isn't a level layer. A reacted structure lies 8.4 eV lower in r²SCAN+rVV10. Its own record lists doubts.", "r²SCAN+rVV10": -0.99, "PBEsol": -0.84, "rev-vdW-DF2": -0.91}, {"member": "6 atoms", "note": "Its flat form's atoms differ in height by 1.1 Å, so that form isn't a level layer. A reacted structure lies 10.8 eV lower in r²SCAN+rVV10. Its own record lists doubts.", "r²SCAN+rVV10": -1.32, "PBEsol": -0.93, "rev-vdW-DF2": -0.99, "HSE06+D3(BJ)": -0.81}], "agreement": {"margin": 0.05, "all methods": {"on_each_member's_sign": {"agree": 3, "disagree": 1, "too_close_to_tell": 1}, "on_each_pair's_order": {"agree": 8, "disagree": 0}}, "PBEsol against r²SCAN+rVV10": {"on_each_member's_sign": {"agree": 3, "disagree": 0, "too_close_to_tell": 1}, "on_each_pair's_order": {"agree": 6, "disagree": 0}, "mean_difference": 0.065, "mean_absolute_difference_as_percent_of_the_mean_size": 31.8, "mean_absolute_difference_in_changes_between_members_as_percent_of_their_mean_size": 44.8}, "rev-vdW-DF2 against r²SCAN+rVV10": {"on_each_member's_sign": {"agree": 3, "disagree": 0, "too_close_to_tell": 1}, "on_each_pair's_order": {"agree": 6, "disagree": 0}, "mean_difference": 0.0375, "mean_absolute_difference_as_percent_of_the_mean_size": 26.0, "mean_absolute_difference_in_changes_between_members_as_percent_of_their_mean_size": 39.0}, "HSE06+D3(BJ) against r²SCAN+rVV10": {"on_each_member's_sign": {"agree": 2, "disagree": 1}, "on_each_pair's_order": {"agree": 3, "disagree": 0}, "mean_difference": 0.46, "mean_absolute_difference_as_percent_of_the_mean_size": 64.8, "mean_absolute_difference_in_changes_between_members_as_percent_of_their_mean_size": 33.5}}}, {"quantity": "binding of the last atom, against a lone adatom, in eV", "methods_and_checks": ["Slab DFT in our DFT code, on the lowest flat and heaped clusters that a search with learned potentials and DFT found. Each semilocal method relaxed those, and any hybrid's or VASP's values are single points. A positive binding is a gain. One that breaks or much stretches a bond of the slab counts as reacted, and is used only where no other was found, or where most clusters react. A cluster is heaped if an atom sits on top of others, or stands over 1.2 Å above one and clearly further from the slab, so an upright one counts. Any other is called flat, and can be tilted, puckered or even three-dimensional. Either may be a saddle. This method missed our own marks against measurements. In r²SCAN+rVV10, dimers' binding on metals had a median error of 47% (0.09 eV; always guessing the measured median gives 34%), too strong in 6 of 14, with the right sign in 10 of 11 changes over 0.1 eV. Lone atoms' binding, nearly all on metals, had a median error of 26% (0.53 eV; always guessing the measured median gives 15%), too strong in 21 of 26, with the right sign in 48 of 62 changes over 0.1 eV. Whether the flat cluster of six is the lower gave the observed wetting in 50 of 59 pairs, and wrongly said 'wets' in 9 and 'does not wet' in 0, while guessing that metals alone are wetted gets 50. No nitride, silica or passivated face was among these. The search can miss a form's lowest cluster, and the slab, its mesh or a sheet's cell can be too small. A search of twice the effort from another seed, on 25 random pairs whose surface mostly stays intact, ended over 0.1 eV lower for 8 of 129 structures and as much higher for 1 (by at most 1.2 eV, or 11% of that one's binding against free atoms). It found 6 forms that the first hadn't, and missed 3. With a denser mesh (and a metal one layer thicker) or a wider sheet, the binding per atom of 12 clusters of four against free atoms moved by at most 0.09 eV (2%). Heaped less flat moved by at most 0.11 eV (10% of its mean size), but for one case whose new search missed the lowest heap, by 2.0 eV."], "members": [{"member": "2 atoms", "note": "In r²SCAN+rVV10 the lone adatom has sunk into the surface, while 2 of the 2 atoms of the cluster that the energies use lie over 1.5 Å higher. So its bindings against lone adatoms include the cost of bringing those up, and don't say how atoms bind when they meet on top of the surface. Its flat form's atoms differ in height by 0.8 Å, so that form isn't a level layer. A reacted structure lies 4.5 eV lower in r²SCAN+rVV10. Its own record lists doubts.", "r²SCAN+rVV10": -2.42, "PBEsol": -2.41, "rev-vdW-DF2": -2.51, "HSE06+D3(BJ)": -2.48}, {"member": "3 atoms", "note": "In r²SCAN+rVV10 the lone adatom has sunk into the surface, while 3 of the 3 atoms of the cluster that the energies use lie over 1.5 Å higher. So its bindings against lone adatoms include the cost of bringing those up, and don't say how atoms bind when they meet on top of the surface. Its flat form's atoms differ in height by 0.9 Å, so that form isn't a level layer. A reacted structure lies 6.3 eV lower in r²SCAN+rVV10. Its own record lists doubts.", "r²SCAN+rVV10": 0.19, "PBEsol": 0.45, "rev-vdW-DF2": 0.42}, {"member": "4 atoms", "note": "In r²SCAN+rVV10 the lone adatom has sunk into the surface, while 4 of the 4 atoms of the cluster that the energies use lie over 1.5 Å higher. So its bindings against lone adatoms include the cost of bringing those up, and don't say how atoms bind when they meet on top of the surface. Its flat form's atoms differ in height by 1.0 Å, so that form isn't a level layer. A reacted structure lies 7.2 eV lower in r²SCAN+rVV10. Its own record lists doubts.", "r²SCAN+rVV10": 0.82, "PBEsol": 1.31, "rev-vdW-DF2": 1.16}, {"member": "5 atoms", "note": "In r²SCAN+rVV10 the lone adatom has sunk into the surface, while 5 of the 5 atoms of the cluster that the energies use lie over 1.5 Å higher. So its bindings against lone adatoms include the cost of bringing those up, and don't say how atoms bind when they meet on top of the surface. Its flat form's atoms differ in height by 1.2 Å, so that form isn't a level layer. A reacted structure lies 8.4 eV lower in r²SCAN+rVV10. Its own record lists doubts.", "r²SCAN+rVV10": 0.12, "PBEsol": 0.14, "rev-vdW-DF2": 0.2}, {"member": "6 atoms", "note": "In r²SCAN+rVV10 the lone adatom has sunk into the surface, while 6 of the 6 atoms of the cluster that the energies use lie over 1.5 Å higher. So its bindings against lone adatoms include the cost of bringing those up, and don't say how atoms bind when they meet on top of the surface. Its flat form's atoms differ in height by 1.1 Å, so that form isn't a level layer. A reacted structure lies 10.8 eV lower in r²SCAN+rVV10. Its own record lists doubts.", "r²SCAN+rVV10": 0.7, "PBEsol": 0.37, "rev-vdW-DF2": 0.36}], "agreement": {"margin": 0.05, "all methods": {"on_each_member's_sign": {"agree": 5, "disagree": 0}, "on_each_pair's_order": {"agree": 9, "disagree": 1}}, "PBEsol against r²SCAN+rVV10": {"on_each_member's_sign": {"agree": 5, "disagree": 0}, "on_each_pair's_order": {"agree": 9, "disagree": 1}, "mean_difference": 0.09, "mean_absolute_difference_as_percent_of_the_mean_size": 26.1, "mean_absolute_difference_in_changes_between_members_as_percent_of_their_mean_size": 26.8}, "rev-vdW-DF2 against r²SCAN+rVV10": {"on_each_member's_sign": {"agree": 5, "disagree": 0}, "on_each_pair's_order": {"agree": 9, "disagree": 1}, "mean_difference": 0.044, "mean_absolute_difference_as_percent_of_the_mean_size": 25.4, "mean_absolute_difference_in_changes_between_members_as_percent_of_their_mean_size": 23.8}}}, {"quantity": "energy per atom over the bulk metal, in eV", "methods_and_checks": ["Slab DFT in our DFT code, on the lowest flat and heaped clusters that a search with learned potentials and DFT found. Each semilocal method relaxed those, and any hybrid's or VASP's values are single points. A positive binding is a gain. One that breaks or much stretches a bond of the slab counts as reacted, and is used only where no other was found, or where most clusters react. A cluster is heaped if an atom sits on top of others, or stands over 1.2 Å above one and clearly further from the slab, so an upright one counts. Any other is called flat, and can be tilted, puckered or even three-dimensional. Either may be a saddle. This method missed our own marks against measurements. In r²SCAN+rVV10, dimers' binding on metals had a median error of 47% (0.09 eV; always guessing the measured median gives 34%), too strong in 6 of 14, with the right sign in 10 of 11 changes over 0.1 eV. Lone atoms' binding, nearly all on metals, had a median error of 26% (0.53 eV; always guessing the measured median gives 15%), too strong in 21 of 26, with the right sign in 48 of 62 changes over 0.1 eV. Whether the flat cluster of six is the lower gave the observed wetting in 50 of 59 pairs, and wrongly said 'wets' in 9 and 'does not wet' in 0, while guessing that metals alone are wetted gets 50. No nitride, silica or passivated face was among these. The search can miss a form's lowest cluster, and the slab, its mesh or a sheet's cell can be too small. A search of twice the effort from another seed, on 25 random pairs whose surface mostly stays intact, ended over 0.1 eV lower for 8 of 129 structures and as much higher for 1 (by at most 1.2 eV, or 11% of that one's binding against free atoms). It found 6 forms that the first hadn't, and missed 3. With a denser mesh (and a metal one layer thicker) or a wider sheet, the binding per atom of 12 clusters of four against free atoms moved by at most 0.09 eV (2%). Heaped less flat moved by at most 0.11 eV (10% of its mean size), but for one case whose new search missed the lowest heap, by 2.0 eV."], "members": [{"member": "2 atoms", "note": "Its flat form's atoms differ in height by 0.8 Å, so that form isn't a level layer. A reacted structure lies 4.5 eV lower in r²SCAN+rVV10. Its own record lists doubts.", "r²SCAN+rVV10": 3.75, "PBEsol": 3.92, "rev-vdW-DF2": 3.86}, {"member": "3 atoms", "note": "Its flat form's atoms differ in height by 0.9 Å, so that form isn't a level layer. A reacted structure lies 6.3 eV lower in r²SCAN+rVV10. Its own record lists doubts.", "r²SCAN+rVV10": 3.28, "PBEsol": 3.37, "rev-vdW-DF2": 3.31}, {"member": "4 atoms", "note": "Its flat form's atoms differ in height by 1.0 Å, so that form isn't a level layer. A reacted structure lies 7.2 eV lower in r²SCAN+rVV10. Its own record lists doubts.", "r²SCAN+rVV10": 2.89, "PBEsol": 2.88, "rev-vdW-DF2": 2.84}, {"member": "5 atoms", "note": "Its flat form's atoms differ in height by 1.2 Å, so that form isn't a level layer. A reacted structure lies 8.4 eV lower in r²SCAN+rVV10. Its own record lists doubts.", "r²SCAN+rVV10": 2.79, "PBEsol": 2.82, "rev-vdW-DF2": 2.76}, {"member": "6 atoms", "note": "Its flat form's atoms differ in height by 1.1 Å, so that form isn't a level layer. A reacted structure lies 10.8 eV lower in r²SCAN+rVV10. Its own record lists doubts.", "r²SCAN+rVV10": 2.63, "PBEsol": 2.74, "rev-vdW-DF2": 2.67}], "agreement": {"margin": 0.04, "all methods": {"on_each_member's_sign": {"agree": 5, "disagree": 0}, "on_each_pair's_order": {"agree": 10, "disagree": 0}}, "PBEsol against r²SCAN+rVV10": {"on_each_member's_sign": {"agree": 5, "disagree": 0}, "on_each_pair's_order": {"agree": 10, "disagree": 0}, "mean_difference": 0.078, "mean_absolute_difference_as_percent_of_the_mean_size": 2.7, "mean_absolute_difference_in_changes_between_members_as_percent_of_their_mean_size": 16.1}, "rev-vdW-DF2 against r²SCAN+rVV10": {"on_each_member's_sign": {"agree": 5, "disagree": 0}, "on_each_pair's_order": {"agree": 10, "disagree": 0}, "mean_difference": 0.02, "mean_absolute_difference_as_percent_of_the_mean_size": 1.7, "mean_absolute_difference_in_changes_between_members_as_percent_of_their_mean_size": 14.3}}}]}